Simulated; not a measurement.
{"property": "segregation of a dopant, solute or vacancy to a planar fault", "host": "GaP", "host_structure": "zinc-blende", "fault": "intrinsic stacking fault on (1 1 1)", "guest": "interstitial H, at a charge of +1", "series": ["Interstitials at the intrinsic stacking fault on (1 1 1) in zinc-blende GaP"], "definition": "A segregation energy is that of the cell with the guest at a site, less that with it at the reference, 10.9 Å from the fault's middle. A negative one means that the fault binds the guest. The cell has a uniform background of opposite charge, and no free carriers. The record is for this charge alone, which needn't be the stable one. The fault is polar: in r²SCAN an electron's potential energy steps by −0.003 eV across it, as the height rises towards the cation face. So a positive guest lies 0.003 eV higher anywhere above the fault, until free carriers screen the step. Its energies are shifted to count from the crystal on the other side, with the repeated cell's own field taken out. Every method takes r²SCAN's step, so they agree more than they otherwise would. ", "method": "r²SCAN in VASP 6.6.1, with plane waves and PAW, in a fixed periodic cell of 192 sites, in which the faults lie 25 Å apart and the guest 13.4 Å from its images. The learned potential PET-MAD, which knows no charge, relaxed 31 starts, in the empty spheres and bonds near the fault and far from it. r²SCAN relaxed every atom from 15 starts, among them the potential's lowest forms, shaken and without symmetry. It took the PAW files P, Ga and H, and our own optimiser moved the atoms. Any Bader charges are critic2's, on VASP's grid, and any moments are within the PAW spheres. The plane waves had a cutoff of 350 eV, with Gaussian smearing of 0.01 eV, and energies are taken to zero width. The k-mesh was 2×2×1, shifted off Γ. Each final structure was run with and without spin, unless it had closed shells and a gap of over 0.4 eV, and the lower state kept. HSE06 and PBEsol repeated the main sites as single points on r²SCAN's structures, at 350 and 350 eV. The structures were scaled by 1.001 for PBEsol, which brings the pure host to that functional's own volume. HSE06 began from r²SCAN's spin, at the one k-point (¼, ¼, ¼) and with a coarser grid for the orbitals, and its energies add r²SCAN's change from those to its own mesh and grid. There is no spin–orbit coupling, and no vibration or temperature. Neighbours are listed out to 2.89 Å, or to 1.22 times the nearest one's distance if that is more. The clean fault's and the perfect crystal's values are from smaller cells, with their own meshes and cutoffs. VASP's warning BRMIX is harmless where it comes from starting a charged cell with neutral atoms' densities.", "known_errors": "No segregation energy has been checked against a measurement. Wider or longer cells moved ten guests' energies by 0.003 eV (3%) on average, and at most by 0.019. A search with about three times the starts, and harder shakes, changed one of 32 cases drawn at random by over 0.01 eV: an interstitial H, by 0.08. None of those guests had a lone pair. Any checks and tests that are quoted were made in another program, our DFT code, on like cells. On 33 cases in semiconductors, the two programs' segregation energies differed on average by 0.005 eV (2%) in r²SCAN and 0.004 (2%) in HSE06, and at most by 0.04 of 1.5 eV.", "segregation_energy_on_the_lowest_site_found_in_the_fault's_own_layers_eV": {"r2SCAN": -0.055, "HSE06": -0.059, "PBEsol": -0.056}, "agreement": "The methods agree on the sign. They span 0.004, or 7% of their mean size.", "sites": [{"height_ang": -0.07, "segregation_energy_eV": {"r2SCAN": -0.014}, "r2SCAN": {"neighbours_ang": "1 P at 1.417, 1 Ga at 1.911", "bader_charge_e": -0.5, "gap_on_a_mesh_that_misses_the_band_edges_eV": 1.64}}, {"height_ang": -1.08, "segregation_energy_eV": {"r2SCAN": 0.328}, "r2SCAN": {"neighbours_ang": "1 P at 1.420, 1 Ga at 2.466, 2 Ga at 2.583, 2 P at 2.747", "bader_charge_e": -0.4, "gap_on_a_mesh_that_misses_the_band_edges_eV": 1.35}}, {"height_ang": -1.47, "segregation_energy_eV": {"r2SCAN": -0.029}, "r2SCAN": {"neighbours_ang": "1 P at 1.419, 1 Ga at 1.899", "bader_charge_e": -0.5, "gap_on_a_mesh_that_misses_the_band_edges_eV": 1.8}}, {"height_ang": 1.69, "segregation_energy_eV": {"r2SCAN": -0.055, "HSE06": -0.059, "PBEsol": -0.056}, "r2SCAN": {"neighbours_ang": "1 P at 1.419, 1 Ga at 1.927", "bader_charge_e": -0.5, "gap_on_a_mesh_that_misses_the_band_edges_eV": 1.87}}, {"height_ang": 2.07, "segregation_energy_eV": {"r2SCAN": 0.347}, "r2SCAN": {"neighbours_ang": "1 P at 1.420, 1 Ga at 2.449, 2 Ga at 2.593, 2 P at 2.754", "bader_charge_e": -0.4, "gap_on_a_mesh_that_misses_the_band_edges_eV": 1.36}}, {"height_ang": 3.12, "segregation_energy_eV": {"r2SCAN": -0.002}, "r2SCAN": {"neighbours_ang": "1 P at 1.416, 1 Ga at 1.904", "bader_charge_e": -0.5, "gap_on_a_mesh_that_misses_the_band_edges_eV": 1.68}}, {"height_ang": -3.22, "segregation_energy_eV": {"r2SCAN": -0.009}, "r2SCAN": {"neighbours_ang": "1 P at 1.419, 1 Ga at 1.897", "bader_charge_e": -0.5, "gap_on_a_mesh_that_misses_the_band_edges_eV": 1.64}}, {"height_ang": -4.64, "segregation_energy_eV": {"r2SCAN": 0.009}, "r2SCAN": {"neighbours_ang": "1 P at 1.417, 1 Ga at 1.892", "bader_charge_e": -0.5, "gap_on_a_mesh_that_misses_the_band_edges_eV": 1.75}}, {"height_ang": 4.85, "segregation_energy_eV": {"r2SCAN": -0.023}, "r2SCAN": {"neighbours_ang": "1 P at 1.418, 1 Ga at 1.926", "bader_charge_e": -0.5, "gap_on_a_mesh_that_misses_the_band_edges_eV": 1.85}}, {"height_ang": 9.45, "segregation_energy_eV": {"r2SCAN": 0.009}, "r2SCAN": {"neighbours_ang": "1 P at 1.417, 1 Ga at 1.897", "bader_charge_e": -0.5, "gap_on_a_mesh_that_misses_the_band_edges_eV": 1.68}}, {"height_ang": -10.94, "role": "the reference", "stands_at_eV": 0.0, "r2SCAN": {"neighbours_ang": "1 P at 1.419, 1 Ga at 1.894", "bader_charge_e": -0.5, "gap_on_a_mesh_that_misses_the_band_edges_eV": 1.69}}, {"height_ang": 11.68, "segregation_energy_eV": {"r2SCAN": 0.461}, "r2SCAN": {"neighbours_ang": "1 P at 1.421, 1 Ga at 2.458, 1 Ga at 2.477, 1 Ga at 2.527, 1 P at 2.722, 1 P at 2.743, 1 P at 2.795", "bader_charge_e": -0.4, "gap_on_a_mesh_that_misses_the_band_edges_eV": 1.26}}, {"height_ang": 12.56, "segregation_energy_eV": {"r2SCAN": 0.01}, "r2SCAN": {"neighbours_ang": "1 P at 1.418, 1 Ga at 1.896", "bader_charge_e": -0.5, "gap_on_a_mesh_that_misses_the_band_edges_eV": 1.65}}], "clean_fault_r2SCAN": {"energy_mJ_per_m2": 45.1, "expansion_along_the_normal_ang": 0.031, "volume_for_each_site_ang3": 20.44}, "perfect_crystal_r2SCAN": {"space_group": "F-43m (216)", "unstrained_cell_to_which_the_indices_refer": {"a_ang": 5.466, "b_ang": 5.466, "c_ang": 5.466, "alpha": 90.0, "beta": 90.0, "gamma": 90.0}, "bulk_modulus_at_fixed_shape_and_sites_GPa": 91, "unstrained_gap_on_its_own_denser_mesh_eV": 1.9}, "structures_r2SCAN": {"about": "The atoms are those nearest the guest, in Å from it, with z along the fault's normal.", "cell_ang": [[11.596, -6.695, 0.0], [0.0, 13.39, 0.0], [0.0, 0.0, 25.28]], "at_a_height_of_1.69_ang": ["H 0.000 0.000 0.000", "P 0.029 -0.022 1.418", "Ga 0.036 -0.026 -1.927", "Ga 0.032 2.297 1.945", "Ga -1.979 -1.185 1.943", "Ga 2.041 -1.185 1.935", "P 0.034 2.276 -2.142", "P -1.959 -1.175 -2.142", "P 2.028 -1.177 -2.142", "P -1.907 3.326 1.084", "P -3.840 -0.021 1.083", "P 1.971 3.326 1.084", "P -1.901 -3.380 1.083", "P 3.905 -0.021 1.082", "P 1.965 -3.381 1.082", "Ga -1.928 3.329 -1.291", "Ga -3.852 -0.003 -1.292", "Ga 1.995 3.329 -1.292", "Ga -1.891 -3.400 -1.292", "Ga 3.920 -0.002 -1.293", "Ga 1.957 -3.402 -1.293"], "at_the_reference": ["H 0.000 0.000 0.000", "P -0.038 -0.010 1.418", "Ga -0.046 -0.009 -1.894", "Ga 1.972 -1.173 1.931", "Ga -0.041 2.314 1.928", "Ga -2.054 -1.173 1.920", "P 1.942 1.137 -2.151", "P -0.043 -2.302 -2.150", "P -2.030 1.138 -2.150", "P 3.827 -0.008 1.059", "P 1.895 3.338 1.059", "P 1.890 -3.362 1.060", "P -1.979 3.338 1.060", "P -1.974 -3.364 1.058", "P -3.912 -0.007 1.058", "Ga 3.839 -0.037 -1.307", "Ga 1.875 3.366 -1.307", "Ga 1.922 -3.358 -1.307", "Ga -1.960 3.367 -1.307", "Ga -2.008 -3.359 -1.308", "Ga -3.926 -0.037 -1.308"]}, "run_times": ["r²SCAN relaxation of the perfect crystal, in VASP (2 atoms): 101 s on 16 vCPUs (AMD EPYC).", "r²SCAN relaxation of a fault, with single points of it and of the perfect crystal, in VASP, 2 runs (16 to 28 atoms): 379 to 705 s each on 32 vCPUs (AMD EPYC).", "a search of a guest's sites and forms on the learned potential PET-MAD (192 atoms): 171 s on 16 vCPUs (Intel Xeon).", "r²SCAN runs of the wide cell without a guest, in VASP, 2 runs (192 atoms): 480 to 2,044 s each on 32 vCPUs (AMD EPYC).", "r²SCAN relaxation and single point of a guest at one site, in VASP, 15 runs (193 atoms): 1,371 to 9,948 s each on 32 vCPUs (AMD EPYC, Intel Xeon).", "HSE06 single points on r²SCAN's structures, in VASP, 2 runs (193 atoms): 2,107 to 2,730 s each on 32 vCPUs (AMD EPYC).", "PBEsol search for the perfect crystal's volume, in VASP (2 atoms): 11 s on 16 vCPUs (AMD EPYC).", "PBEsol single points on r²SCAN's structures, in VASP, 2 runs (193 atoms): 227 to 423 s each on 32 vCPUs (AMD EPYC)."]}